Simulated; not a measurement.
{"formula": "Fr4TlBr5", "space_group": "I4", "property": "effective masses", "method": {"name": "r²SCAN+rVV10 without spin–orbit coupling or phonons, as the bare bands' conductivity masses, averaged over each edge's carriers at 300 K", "program": "The DFT code and BoltzTraP2 26.3.1"}, "notes": ["A carrier's mass is the harmonic mean over directions.", "The distance to the next band is the least at one k-point, among the states within 0.1 eV of the edge.", "Spin–orbit coupling on its heavy atoms can change the masses markedly.", "Values are capped at 50 mₑ. A heavier mass is only rough, and the interpolation's noise can make it far too light.", "Coordinates of k are in the reciprocal axes of the conventional cell.", "The remaining notes are on the crystal's structure and ground state.", "Nearly all the compounds of Fr from which the hull is built are copies of like elements' compounds, so a missing competing phase is likelier than usual.", "Without spin–orbit coupling, the gap in r²SCAN+rVV10 of a halide of Tl or Pb is typically about 10% too narrow.", "With spin–orbit coupling a gap in r²SCAN+rVV10 is usually too narrow, so it needn't be nearer the real one than the gap without."], "caution": "Some of these results are doubtful; see the notes after them.", "values": {"electron_mass_mₑ": 0.83, "electron_masses_by_direction_mₑ": {"in the ab plane": 18, "along c": 0.28}, "electron_density_of_states_mass_mₑ": 3.8, "effective_density_of_conduction_states_at_300_K_per_cm3": 1.8e+20, "conduction_bottom_at": "near k = (0.02, 0.03, 0.49)", "distance_to_the_next_conduction_band_eV": 0.53, "hole_mass_mₑ": 3.1, "hole_masses_by_direction_mₑ": {"in the ab plane": "over 50", "along c": 1.1}, "hole_density_of_states_mass_mₑ": 7.4, "effective_density_of_valence_states_at_300_K_per_cm3": 5.1e+20, "valence_top_at": "zone-boundary point k = (0.5, 0.5, 0.5)", "distance_to_the_next_valence_band_eV": 0.55}, "structure": {"cell": {"a": 11.355, "c": 7.29}, "sites": [["Fr", "8c", 0.0933, 0.2993, 0], ["Tl", "2a", 0, 0, 0.5047], ["Br", "2a", 0, 0, 0.0769], ["Br", "8c", 0.095, 0.281, 0.5003]], "relaxed_in": "r²SCAN+rVV10", "starting_structure": "a guess, made by putting other elements into another crystal's structure, with its cell estimated from like compounds, by learned potentials and a fit to DFT's volumes"}, "ground_state": {"method": "r²SCAN+rVV10", "program": "dft", "energy_above_hull_meV_per_atom": 60, "magnetic_order": "none"}, "notes_on_the_results": {"notes": ["Holes, whose edge lies at the zone-boundary point k = (0.5, 0.5, 0.5): 53 mₑ in the ab plane and 1.06 along c, with a harmonic mean of 3.05. Their density-of-states mass, with all bands and valleys, is 7.42 mₑ. At the edge's own wavevector, the next band lies 0.69 eV lower. Among the states within 0.1 eV of the edge, that vertical distance falls to about 0.55 eV."], "on_the_method": {"known_error": "We have no test on bands as narrow as its holes', whose masses depend strongly on the functional, and whose real carriers often hop as small polarons."}}, "run_times": {"this_property": ["r²SCAN+rVV10 single point with band energies, 2 runs (10 atoms, 24 k-points): 86 s (bands at 20 k-points) and 91 s (bands at 2 k-points) on 4 vCPUs (Intel Xeon).", "r²SCAN+rVV10 single point with band energies, 5 runs (10 atoms, 24 k-points): from 63 s (bands at 132 k-points) to 2.9 min (bands at 320 k-points) on 16 vCPUs (Intel Xeon), summing to 8.0 min.", "BoltzTraP2, band interpolation and Boltzmann transport (10 atoms, 2 bands, 534 irreducible k-points): 11 s on 4 vCPUs (AMD EPYC).", "Together these used 2.3 vCPU-hours."]}}